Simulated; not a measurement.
{"series": "OH replaced by X (3.6 per nm²), on a rearranged form of amorphous Al₂O₃ with OH", "what_changes": "the halogen X", "about": "These values are gathered from the members' own records, and the series may have further members that aren't given here. A pair of members is compared in the methods that have both. The methods disagree on it if two put it in opposite orders, each by more than any stated margin, and it's otherwise too close to tell if one is within that margin. Signs are counted likewise. A percentage is null where the mean size is within the margin. Agreement between methods doesn't show that they're right.", "quantities": [{"quantity": "the mean energy of OH(surface) + HX(g) → X(surface) + H₂O(g), in eV", "methods_and_checks": ["r²SCAN+rVV10, on the lowest structures that a search on learned potentials and DFT's relaxations found. A mean or a change counts from the starting surface. RPBE, rev-vdW-DF2 and HSE06 are single points on the r²SCAN+rVV10 structures and lattice, and of those only rev-vdW-DF2 has dispersion. The cell keeps the untreated lattice, so a modified layer can be strained. Energies have no zero-point, thermal or spin–orbit terms, and none is a barrier. These values haven't been checked against measurements. The starting surface is a rearranged form, which a search with nothing added found below the surface as it was first made."], "members": [{"member": "F", "note": "Back bonds broken in the cell, besides those of the atoms that were exchanged: 2. Added atoms that lie beneath a neighbour: 0. Atoms other than H, N, O, S and halogens that lie over 1.2 Å from the starting places that they best match: 1 Al (up to 2.7 Å). New bonds among the surface's own atoms: 3 Al–O. New bonds to the starting surface's terminal groups aren't counted, though those can take part. The starting surface had 1 H₂O more.", "r²SCAN+rVV10": -0.53, "RPBE": -0.44, "rev-vdW-DF2": -0.43, "HSE06": -0.55}, {"member": "Cl", "note": "Back bonds broken in the cell, besides those of the atoms that were exchanged: 7. Added atoms that lie beneath a neighbour: 0. Atoms other than H, N, O, S and halogens that lie over 1.2 Å from the starting places that they best match: 1 Al (up to 1.3 Å). New bonds among the surface's own atoms: 7 Al–O. These changes count from the rearranged start. Of the back bonds of the surface as it was first made it breaks fewer (3), so some may only undo that rearrangement. New bonds to the starting surface's terminal groups aren't counted, though those can take part. The starting surface had 1 H₂O more.", "r²SCAN+rVV10": -0.14, "RPBE": -0.16, "rev-vdW-DF2": -0.09, "HSE06": -0.22}, {"member": "Br", "note": "Back bonds broken in the cell, besides those of the atoms that were exchanged: 7. Added atoms that lie beneath a neighbour: 0. Atoms other than H, N, O, S and halogens that lie over 1.2 Å from the starting places that they best match: 1 Al (up to 1.3 Å). New bonds among the surface's own atoms: 7 Al–O. These changes count from the rearranged start. Of the back bonds of the surface as it was first made it breaks fewer (3), so some may only undo that rearrangement. New bonds to the starting surface's terminal groups aren't counted, though those can take part. The starting surface had 1 H₂O more.", "r²SCAN+rVV10": -0.15, "RPBE": -0.13, "rev-vdW-DF2": -0.08, "HSE06": -0.21}], "agreement": {"margin": 0.03, "all methods": {"on_each_member's_sign": {"agree": 3, "disagree": 0}, "on_each_pair's_order": {"agree": 2, "disagree": 0, "too_close_to_tell": 1}}, "RPBE against r²SCAN+rVV10": {"on_each_member's_sign": {"agree": 3, "disagree": 0}, "on_each_pair's_order": {"agree": 2, "disagree": 0, "too_close_to_tell": 1}, "mean_difference": 0.03, "mean_absolute_difference_as_percent_of_the_mean_size": 15.9, "mean_absolute_difference_in_changes_between_members_as_percent_of_their_mean_size": 28.2}, "rev-vdW-DF2 against r²SCAN+rVV10": {"on_each_member's_sign": {"agree": 3, "disagree": 0}, "on_each_pair's_order": {"agree": 2, "disagree": 0, "too_close_to_tell": 1}, "mean_difference": 0.0733, "mean_absolute_difference_as_percent_of_the_mean_size": 26.8, "mean_absolute_difference_in_changes_between_members_as_percent_of_their_mean_size": 12.8}, "HSE06 against r²SCAN+rVV10": {"on_each_member's_sign": {"agree": 3, "disagree": 0}, "on_each_pair's_order": {"agree": 2, "disagree": 0, "too_close_to_tell": 1}, "mean_difference": -0.0533, "mean_absolute_difference_as_percent_of_the_mean_size": 19.5, "mean_absolute_difference_in_changes_between_members_as_percent_of_their_mean_size": 15.4}}}, {"quantity": "the rise of the vacuum level over the slab's inside, in eV", "methods_and_checks": ["r²SCAN+rVV10, on the lowest structures that a search on learned potentials and DFT's relaxations found. A mean or a change counts from the starting surface. RPBE, rev-vdW-DF2 and HSE06 are single points on the r²SCAN+rVV10 structures and lattice, and of those only rev-vdW-DF2 has dispersion. The cell keeps the untreated lattice, so a modified layer can be strained. Energies have no zero-point, thermal or spin–orbit terms, and none is a barrier. These values haven't been checked against measurements. The starting surface is a rearranged form, which a search with nothing added found below the surface as it was first made. A rebuilt layer's shift of levels depends on the structure that its search ended in, which all the methods share. In 76 such layers a second search moved it by a mean 22% (0.24 eV) in r²SCAN+rVV10, and by up to 2 eV, with a change of sign. It moved 78 plain overlayers' shifts by a mean 4%, and seven of those by 0.05 to 0.5 eV."], "members": [{"member": "F", "r²SCAN+rVV10": 1.23, "RPBE": 1.19, "rev-vdW-DF2": 1.18, "HSE06": 1.26}, {"member": "Cl", "r²SCAN+rVV10": 2.54, "RPBE": 2.48, "rev-vdW-DF2": 2.43, "HSE06": 2.57}, {"member": "Br", "r²SCAN+rVV10": 2.52, "RPBE": 2.44, "rev-vdW-DF2": 2.38, "HSE06": 2.54}], "agreement": {"margin": 0.03, "all methods": {"on_each_member's_sign": {"agree": 3, "disagree": 0}, "on_each_pair's_order": {"agree": 2, "disagree": 0, "too_close_to_tell": 1}}, "RPBE against r²SCAN+rVV10": {"on_each_member's_sign": {"agree": 3, "disagree": 0}, "on_each_pair's_order": {"agree": 2, "disagree": 0, "too_close_to_tell": 1}, "mean_difference": -0.06, "mean_absolute_difference_as_percent_of_the_mean_size": 2.9, "mean_absolute_difference_in_changes_between_members_as_percent_of_their_mean_size": 3.1}, "rev-vdW-DF2 against r²SCAN+rVV10": {"on_each_member's_sign": {"agree": 3, "disagree": 0}, "on_each_pair's_order": {"agree": 2, "disagree": 0, "too_close_to_tell": 1}, "mean_difference": -0.1, "mean_absolute_difference_as_percent_of_the_mean_size": 4.8, "mean_absolute_difference_in_changes_between_members_as_percent_of_their_mean_size": 6.9}, "HSE06 against r²SCAN+rVV10": {"on_each_member's_sign": {"agree": 3, "disagree": 0}, "on_each_pair's_order": {"agree": 2, "disagree": 0, "too_close_to_tell": 1}, "mean_difference": 0.0267, "mean_absolute_difference_as_percent_of_the_mean_size": 1.3, "mean_absolute_difference_in_changes_between_members_as_percent_of_their_mean_size": 0.8}}}, {"quantity": "the energy to take off AlX₃(g), in eV", "methods_and_checks": ["r²SCAN+rVV10. Each value is one local removal from the lowest structure that a search found, with ligands from within 5 Å. What stays behind was only relaxed, so a value is an upper bound, and can jump by several eV between members with the atom that was within reach and how well its hole heals. All the methods share those structures, so their agreement doesn't make such a jump a trend in etching. None has been checked against a measurement. RPBE, rev-vdW-DF2 and HSE06 are single points on the r²SCAN+rVV10 structures and lattice, and of those only rev-vdW-DF2 has dispersion. The cell keeps the untreated lattice, so a modified layer can be strained. Energies have no zero-point, thermal or spin–orbit terms, and none is a barrier."], "members": [{"member": "F", "note": "Bonds cut: 2 Al–O and 2 Al–F. It had 2 of its 3 ligands, and took 1 from other atoms.", "r²SCAN+rVV10": 4.68, "RPBE": 3.04, "rev-vdW-DF2": 4.14, "HSE06": 3.96}, {"member": "Cl", "note": "Bonds cut: 4 Al–O and 2 Al–Cl. It had 1 of its 3 ligands, and took 2 from other atoms. With the rest in its lowest known form it would be 5.48 eV in r²SCAN+rVV10.", "r²SCAN+rVV10": 6.12, "RPBE": 4.68, "rev-vdW-DF2": 5.68, "HSE06": 5.43}, {"member": "Br", "note": "Bonds cut: 4 Al–O and 2 Al–Br. It had 1 of its 3 ligands, and took 2 from other atoms. With the rest in its lowest known form it would be 5.52 eV in r²SCAN+rVV10.", "r²SCAN+rVV10": 6.16, "RPBE": 4.57, "rev-vdW-DF2": 5.69, "HSE06": 5.38}], "agreement": {"margin": 0.03, "all methods": {"on_each_member's_sign": {"agree": 3, "disagree": 0}, "on_each_pair's_order": {"agree": 2, "disagree": 1}}, "RPBE against r²SCAN+rVV10": {"on_each_member's_sign": {"agree": 3, "disagree": 0}, "on_each_pair's_order": {"agree": 2, "disagree": 1}, "mean_difference": -1.56, "mean_absolute_difference_as_percent_of_the_mean_size": 27.5, "mean_absolute_difference_in_changes_between_members_as_percent_of_their_mean_size": 13.5}, "rev-vdW-DF2 against r²SCAN+rVV10": {"on_each_member's_sign": {"agree": 3, "disagree": 0}, "on_each_pair's_order": {"agree": 2, "disagree": 0, "too_close_to_tell": 1}, "mean_difference": -0.483, "mean_absolute_difference_as_percent_of_the_mean_size": 8.5, "mean_absolute_difference_in_changes_between_members_as_percent_of_their_mean_size": 6.8}, "HSE06 against r²SCAN+rVV10": {"on_each_member's_sign": {"agree": 3, "disagree": 0}, "on_each_pair's_order": {"agree": 2, "disagree": 1}, "mean_difference": -0.73, "mean_absolute_difference_as_percent_of_the_mean_size": 12.9, "mean_absolute_difference_in_changes_between_members_as_percent_of_their_mean_size": 6.1}}}]}